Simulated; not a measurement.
{"formula": "Ba3Y2OsO9", "space_group": "P-3m1", "property": "plasma frequency and Fermi velocity", "method": {"name": "r²SCAN", "program": "The DFT code and BoltzTraP2 26.3.1", "known_error": "In our tests on 28 metals, its plasma frequencies missed the measured ones by 13% in the median and were mostly too high, most of all in the magnets Fe and FeSn, at 1.7 and 2.6 times the measured."}, "notes": ["BoltzTraP2 interpolated the bands from 238 irreducible k-points. The sums over the Fermi surface are at 300 K, without spin–orbit coupling. The plasma frequency is Drude's, unscreened. All electrons are taken to have one mean free path λ, which isn't calculated. Correlations that make electrons heavier are left out.", "These are the figures of the magnetic order that is given, and can change much with that order.", "The remaining notes are on the crystal's structure and ground state.", "Without a U, r²SCAN can turn an insulating oxide or halide with moments into a metal.", "The magnetic orders were compared without spin–orbit coupling, which is strong on Os, and can change which is lowest.", "r²SCAN can give a metal moments that are too large, or that the real one lacks, and can choose the wrong order."], "caution": "The crystal's structure or ground state is in some doubt; see the notes after the results.", "values": {"plasma_frequency_eV": 1.1, "rms_fermi_velocity_1e5_m_per_s": 1.34, "resistivity_times_mean_free_path_1e-16_ohm_m2": 58.4, "lowest_plasma_frequency_eV": 0.62, "highest_plasma_frequency_eV": 1.27, "resistivity_times_mean_free_path_along_best_axis_1e-16_ohm_m2": 44.6, "resistivity_times_mean_free_path_along_worst_axis_1e-16_ohm_m2": 153, "spin_polarisation_of_current_percent": 100}, "structure": {"cell": {"a": 6.025, "c": 7.345}, "sites": [["Ba", "1a", 0, 0, 0], ["Ba", "2d", "1/3", "2/3", 0.3153], ["Y", "2d", "1/3", "2/3", 0.8276], ["Os", "1b", 0, 0, 0.5], ["O", "3e", 0.5, 0, 0], ["O", "6i", 0.1516, 0.8484, 0.6489]], "relaxed_in": "r²SCAN", "starting_structure": "a guess, made by putting other elements into another crystal's structure, and relaxing or resizing it with learned potentials"}, "ground_state": {"method": "r²SCAN", "program": "dft", "energy_above_hull_meV_per_atom": 6, "magnetic_order": "ferromagnetic", "kind_of_order_is_decided_in_this_method": false}, "notes_on_the_results": {"notes": ["The plasma frequency is 1.27 eV in the ab plane and 0.62 along c, with a root mean square of 1.10.", "The resistivity times λ is 44.6 × 10⁻¹⁶ Ω m² in the ab plane and 153 along c, with a harmonic mean of 58.4.", "The mean plasma frequency is 1.10 eV for the majority spin and 0.00 eV for the minority spin, which add in squares. In these sums the two spins have 0.39 and 0.00 states per eV and atom. With one relaxation time, the current's spin polarisation is 100%, in favour of the majority spin.", "The remaining notes are on the crystal's structure and ground state.", "The magnetic order is undecided, since the lowest states are too close to rank with confidence.", "The Os ions lie on a symmetry axis and, by a rough count from the net moment, may have their d level partly filled. Uniform strains that split it led to no clearly lower state, but no run started from a Jahn–Teller distortion that alternates from ion to ion. So r²SCAN could have missed a gap that needs such a distortion, or an order of the orbitals or charges.", "The ground state's Fermi level lies about 0.5 eV above a gap of about 0.5 eV, with 2 electrons between them for every 15 atoms, and about 0.2 eV below a gap of about 0.5 eV, with 1 hole between them for every 15 atoms.", "Spin–orbit coupling takes the ground state's density of states at the Fermi level from 0.38 to 0.25 per eV per atom."]}, "run_times": {"this_property": ["r²SCAN single point with band energies, 5 runs (15 atoms, 8×8×8 k-mesh, spin-polarised): from 29 s (bands at 55 k-points) to 61 s (bands at 320 k-points) on 16 vCPUs (Intel Xeon), summing to 3.6 min.", "BoltzTraP2, band interpolation and Boltzmann transport, 3 runs (15 atoms, 3 bands): from 2 s (238 irreducible k-points) to 4 s (101 irreducible k-points) on 4 vCPUs (Intel Xeon), summing to 10 s.", "Together these used 58 vCPU-minutes."]}}